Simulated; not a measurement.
{"series": "Core-level shifts of Ta in bulk 2H-WS₂", "what_changes": "its site, its partner and the charge", "about": "These values are gathered from the members' own records, and the series may have further members that aren't given here. A pair of members is compared in the methods that have both. The methods disagree on it if two put it in opposite orders, each by more than any stated margin, and it's otherwise too close to tell if one is within that margin. Signs are counted likewise. A percentage is null where the mean size is within the margin. Agreement between methods doesn't show that they're right.", "quantities": [{"quantity": "its Ta 4f shift, against the line of Ta_W(-1) in the same crystal, in eV", "methods_and_checks": ["Each is a ΔSCF shift in VASP, with a whole core hole, on r²SCAN's structure in a cell of 120 sites, and is positive for a higher binding energy. A small v is a vacancy. This method missed its lab check: r²SCAN's shifts of hosts' atoms were a mean 56% off those measured for the same bonds at surfaces, at interfaces and in films, mostly too large at charged defects and too small at neutral ones, and its shifts of guests were 89% off. That of Si–H in silicon had the wrong sign, and no metal's line was checked. In our test on one pair of gas molecules, the frozen core of this PAW file for Ta made the Ta 4f shift 16% larger than all-electron ΔSCF's in PySCF."], "members": [{"member": "Cl_S–Ta_W(0)", "note": "The Ta has 5 S at 2.42 to 2.43 Å and 1 Cl at 2.50 Å.", "r²SCAN": 0.72, "HSE06": 0.75, "PBEsol": 0.7}, {"member": "N_S–Ta_W(0)", "note": "The Ta has 1 N at 2.03 Å and 5 S at 2.45 to 2.48 Å.", "r²SCAN": 0.43, "HSE06": 0.5, "PBEsol": 0.4}, {"member": "Ta_W–H_i(0)", "note": "The Ta has 1 H at 1.91 Å and 6 S at 2.42 to 2.47 Å.", "r²SCAN": 0.8, "HSE06": 0.82, "PBEsol": 0.76}, {"member": "Ta_W–v_S(-1)", "note": "The Ta has 5 S at 2.41 to 2.44 Å and 2 W at 3.04 Å.", "r²SCAN": 0.06, "HSE06": 0.08, "PBEsol": 0.06}, {"member": "Ta_W–v_W(-1)", "note": "The Ta has 6 S at 2.40 to 2.46 Å and 1 W at 3.05 Å.", "r²SCAN": 0.35, "HSE06": 0.38, "PBEsol": 0.31}], "agreement": {"margin": 0.1, "all methods": {"on_each_member's_sign": {"agree": 4, "disagree": 0, "too_close_to_tell": 1}, "on_each_pair's_order": {"agree": 8, "disagree": 0, "too_close_to_tell": 2}}, "HSE06 against r²SCAN": {"on_each_member's_sign": {"agree": 4, "disagree": 0, "too_close_to_tell": 1}, "on_each_pair's_order": {"agree": 8, "disagree": 0, "too_close_to_tell": 2}, "mean_difference": 0.034, "mean_absolute_difference_as_percent_of_the_mean_size": 7.2, "mean_absolute_difference_in_changes_between_members_as_percent_of_their_mean_size": 5.9}, "PBEsol against r²SCAN": {"on_each_member's_sign": {"agree": 4, "disagree": 0, "too_close_to_tell": 1}, "on_each_pair's_order": {"agree": 8, "disagree": 0, "too_close_to_tell": 2}, "mean_difference": -0.026, "mean_absolute_difference_as_percent_of_the_mean_size": 5.5, "mean_absolute_difference_in_changes_between_members_as_percent_of_their_mean_size": 5.4}}}]}